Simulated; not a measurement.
{"property": "how strain changes a point defect's energies", "host": "4H-SiC", "formula": "SiC", "defect": "S on a site of C paired with an interstitial C", "symbol": "S_C–C_i", "method": "Plane-wave PAW DFT, in a supercell of 400 sites with one k-point at Γ, Gaussian smearing of 0.01 eV and no symmetry, at 0 K and without vibrations, dispersion or spin–orbit coupling. Each charge starts from its own lowest site, structure and spin, which a search of many sites, rebonded shapes and random moves had found in r²SCAN and HSE06, without strain and with an older build. At the charge +1 the start is instead a lower state that another HSE06 run had found. HSE06 relaxed the atoms to 0.005 eV/Å without strain, and to 0.01 at each strain of the series. DD-r²SCAN and r²SCAN each moved the atoms again, without strain. Each method has its own lattice and elastic constants, and its cutoff's middle is 390 eV in HSE06, 450 eV in DD-r²SCAN and 450 eV in r²SCAN. DD-r²SCAN is a dielectric-dependent global hybrid on r²SCAN, whose 15.1% of exact exchange is the inverse of r²SCAN's optical permittivity. G₀W₀ gives only the slope of the host's gap, on r²SCAN's orbitals and lattice and among 6×6×2 k-points. Each relaxed cell was searched for lower electronic states, with an open shell's net spin held. A strained one starts from the unstrained structure and magnetic order, so another form may come lower under strain. Dipoles come from the stress less the perfect supercell's, averaged over the defect's own symmetry. Charged formation energies have Kumagai and Oba's correction, with r²SCAN's static permittivity and its slope in the strain. Their dipoles take the band edge's own slope, in place of the program's estimated offset.", "known_error": "Against measurements, and as a share of their mean size, HSE06 missed the volumes of 12 dopants in Si, Ge, GaAs and diamond by 20% on average, the pressure shifts of 16 levels in Si, Ge, GaAs and InP by 19%, and the traceless dipoles of 6 defects in Si and diamond by 26%, with every clear sign right. Most of those levels' shifts are largely the band's own. No other host was checked, and so no oxide or nitride.", "definitions": "Strain and stress are positive in tension. The conventional cell's a lies along x and its b in the plane of x and y, and tensors are listed as xx, yy, zz, yz, xz and xy. The elastic dipole is minus the formation energy's slope in the strain, with the atoms' chemical potentials fixed. The relaxation volume is that energy's slope in the pressure, where 1 Å³ is 6.24 meV/GPa. It's the crystal's change of volume at a fixed number of sites. An atom's listed neighbours are only its nearest, and may leave out bonds that are over about a tenth longer. A charged defect's values depend on where its electrons go, and have the Fermi level tied to the valence band's top unless they name the conduction band. Where a strain splits either edge, dipoles and slopes take its mean, while the series takes the highest valence state and the lowest conduction one. Under biaxial strain the crystal is a film on the named plane with a free face, and under uniaxial stress a bar along the named direction with free sides, both by linear elasticity. Slopes are for the printed orientation under each equivalent plane or direction. The series takes at each sign the one that lowers the energy most, as if the defect could turn. The values hold only for the printed form and its copies under the host's symmetry. Any form on an unlike site or along an unlike bond (basal instead of along c, or the reverse) wasn't strained, though it can lie close in energy and have slopes of the other sign.", "notes": ["At the charge +1 the two parts aren't bonded to each other, but lie on opposite sides of one Si.", "By the search and further runs it can also take the charge 0, +2 and +3, at which it wasn't strained."], "host_crystal": {"space_group": "P6_3mc", "a_b_c_Å": {"HSE06": [3.073, 3.073, 10.056], "DD-r²SCAN": [3.069, 3.069, 10.048], "r²SCAN": [3.078, 3.078, 10.077]}, "volume_per_atom_Å3": {"HSE06": 10.28, "DD-r²SCAN": 10.25, "r²SCAN": 10.33}, "bulk_modulus_GPa": {"HSE06": 233, "DD-r²SCAN": 235, "r²SCAN": 227}, "elastic_constants_in_HSE06_GPa": {"C11": 528, "C12": 115, "C13": 58, "C33": 577, "C44": 171, "C66": 207}, "band_gap_eV": {"HSE06": 3.15, "DD-r²SCAN": 3.51, "r²SCAN": 2.61}, "gap_under_pressure_meV_per_GPa": {"HSE06": 2.4, "DD-r²SCAN": 3.0, "r²SCAN": 2.2, "G₀W₀": 4.4}, "dipole_to_add_per_unit_charge_for_the_conduction_band_in_HSE06_eV": [-2.6, -2.6, 6.7, 0.0, 0.0, 0.0]}, "states": [{"charge": 1, "net_spin_μB": 1, "structure_in_HSE06": {"point_group_within_0.04_Å": "m", "in_words": "One S has 3 Si at 2.17 Å and 1 Si at 2.46 Å, and lies on a site of C, which in the perfect crystal has 4 neighbours at a mean 1.88 Å. One C has 1 C at 1.42 Å and 2 Si at 1.77 to 1.78 Å, and lies 0.66 Å from a site of C, which in the perfect crystal has 4 neighbours at a mean 1.88 Å. One C has 1 C at 1.42 Å and 3 Si at 1.79 to 1.85 Å, and lies 0.79 Å from a site of C, which in the perfect crystal has 4 neighbours at a mean 1.88 Å. The host's other largest moves are Si by 0.69 Å and Si by 0.31 Å. The largest moments, in μB, are 0.47 on C.", "nearest_atoms_Å": ["C 0.00 0.51 -2.11", "C 0.00 -0.47 -1.08", "S 0.00 -0.03 3.19", "Si 0.00 0.07 -3.82", "Si 0.00 2.04 -1.20", "Si 1.67 -1.12 -1.01", "Si -1.67 -1.12 -1.01", "Si 0.00 -0.07 0.72", "Si 1.74 0.97 4.01", "Si -1.74 0.97 4.01", "Si 0.00 -2.04 4.02"]}, "Bader_charges_and_volumes_in_HSE06": "S -1.57 e and 20.0 Å³; C -1.58 e and 11.9 Å³; C -2.13 e and 12.0 Å³; the perfect host's C -2.87 e and 16.3 Å³; the perfect host's Si +2.87 e and 4.3 Å³", "elastic_dipole_eV": {"HSE06": [26.2, 42.8, 29.9, -5.6, 0.0, 0.0], "DD-r²SCAN": [26.5, 43.4, 30.3, -5.8, 0.0, 0.0], "r²SCAN": [26.1, 42.8, 29.4, -5.7, 0.0, 0.0]}, "relaxation_volume_Å3": {"HSE06": 22.7, "DD-r²SCAN": 22.8, "r²SCAN": 23.1}, "relaxation_volume_with_the_Fermi_level_at_the_conduction_band_Å3": {"HSE06": 23.1, "DD-r²SCAN": 23.3, "r²SCAN": 23.5}, "slopes_of_the_formation_energy": {"meV_per_%_of_biaxial_strain": {"(0 0 1)": {"HSE06": -630, "DD-r²SCAN": -644, "r²SCAN": -637}}, "meV_per_%_of_strain_under_uniaxial_stress": {"[1 0 0]": {"HSE06": -149, "DD-r²SCAN": -155, "r²SCAN": -154}, "[1 1 0], [0 1 0]": {"HSE06": -299, "DD-r²SCAN": -308, "r²SCAN": -305}}}}], "agreement_of_the_methods": "Each of the defect's volumes and slopes has 3 methods. Of the 5 that aren't close to zero, they agree on every sign, and their range is a median 2% of the largest size.", "series_in_HSE06": {"hydrostatic_pressure": {"volume_change_%": [-1.5, 0.0, 1.5], "pressure_GPa": [3.6, 0.0, -3.38], "band_gap_eV": [3.154, 3.146, 3.137], "charge_+1": {"change_in_formation_energy_meV": [500, 0, -488], "the_same_at_the_conduction_band_meV": [508, 0, -497], "mean_distance_from_S_to_its_3_nearest_Si_Å": [2.161, 2.17, 2.179], "mean_distance_from_C_to_its_1_nearest_C_Å": [1.415, 1.418, 1.422]}}, "biaxial_strain_on_(0 0 1)": {"strain_%": [-2.0, -1.0, 0.0, 1.0, 2.0], "stress_GPa": [-13.71, -6.58, 0.0, 6.06, 11.62], "volume_change_per_unit_strain": 1.8, "band_gap_eV": [2.986, 3.073, 3.146, 3.145, 3.042], "rise_of_the_valence_top_beyond_its_mean_slope_meV": [14, 3, 0, 62, 158], "charge_+1": {"change_in_formation_energy_meV": [1276, 635, 0, -565, -1089], "the_same_at_the_conduction_band_meV": [1116, 562, 0, -566, -1193], "mean_distance_from_S_to_its_3_nearest_Si_Å": [2.139, 2.154, 2.17, 2.186, 2.204], "mean_distance_from_C_to_its_1_nearest_C_Å": [1.413, 1.416, 1.418, 1.421, 1.423]}}, "uniaxial_stress_along_[1 0 0]_unless_another_is_named": {"strain_%": [-1.0, 0.0, 1.0], "stress_GPa": [-5.12, 0.0, 4.87], "volume_change_per_unit_strain": 0.71, "band_gap_eV": [3.04, 3.146, 3.068], "rise_of_the_valence_top_beyond_its_mean_slope_meV": [55, 0, 50], "charge_+1": {"direction": ["[1 0 0]", null, "[1 1 0]"], "change_in_formation_energy_meV": [201, 0, -260], "the_same_at_the_conduction_band_meV": [95, 0, -338], "mean_distance_from_S_to_its_3_nearest_Si_Å": [2.164, 2.17, 2.177], "mean_distance_from_C_to_its_1_nearest_C_Å": [1.416, 1.418, 1.418]}}}, "run_times": ["HSE06 relaxation and search for lower states of the perfect supercell, in the DFT code (400 atoms): 36 s on one H200.", "HSE06 relaxation and search for lower states, in the DFT code (401 atoms): 33 s on one H100.", "HSE06 relaxations and searches for lower states under strain of the perfect supercell, in the DFT code, 3 runs (400 atoms): 63 to 113 s each on one H200.", "HSE06 relaxations and searches for lower states under strain of the perfect supercell, in the DFT code (400 atoms): 61 s on one H100.", "HSE06 relaxations and searches for lower states under strain, in the DFT code (401 atoms): 220 s on one H100.", "DD-r²SCAN relaxation and search for lower states of the perfect supercell, in the DFT code (400 atoms): 45 s on one H100.", "DD-r²SCAN relaxation and search for lower states, in the DFT code (401 atoms): 49 s on one H100.", "r²SCAN relaxation and search for lower states of the perfect supercell, in the DFT code (400 atoms): 122 s on 16 vCPUs (AMD EPYC).", "r²SCAN relaxation and search for lower states, in the DFT code (401 atoms): 319 s on 16 vCPUs (AMD EPYC 9755)."]}